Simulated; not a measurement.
{"property": "how strain changes a point defect's energies", "host": "polar orthorhombic HfO2", "formula": "HfO2", "defect": "Sr on a site of Hf paired with Ta on a site of Hf", "symbol": "Sr_Hf–Ta_Hf", "method": "Plane-wave PAW DFT, in a supercell of 144 sites with one k-point away from Γ, Gaussian smearing of 0.01 eV and no symmetry, at 0 K and without vibrations, dispersion or spin–orbit coupling. Each charge starts from its own lowest site, structure and spin, which a search of many sites, rebonded shapes and random moves had found in r²SCAN and HSE06, without strain and with an older build. HSE06 relaxed the atoms to 0.005 eV/Å without strain, and to 0.01 at each strain of the series. DD-r²SCAN and r²SCAN each moved the atoms again, without strain. Each method has its own lattice and elastic constants, and its cutoff's middle is 510 eV in HSE06, 570 eV in DD-r²SCAN and 570 eV in r²SCAN. DD-r²SCAN is a dielectric-dependent global hybrid on r²SCAN, whose 21.2% of exact exchange is the inverse of r²SCAN's optical permittivity. Each relaxed cell was searched for lower electronic states, with an open shell's net spin held. A strained one starts from the unstrained structure and magnetic order, so another form may come lower under strain. Dipoles come from the stress less the perfect supercell's, averaged over the defect's own symmetry. Charged formation energies have Kumagai and Oba's correction, with r²SCAN's static permittivity and its slope in the strain. Their dipoles take the band edge's own slope, in place of the program's estimated offset.", "known_error": "Against measurements, and as a share of their mean size, HSE06 missed the volumes of 12 dopants in Si, Ge, GaAs and diamond by 20% on average, the pressure shifts of 16 levels in Si, Ge, GaAs and InP by 19%, and the traceless dipoles of 6 defects in Si and diamond by 26%, with every clear sign right. Most of those levels' shifts are largely the band's own. No other host was checked, and so no oxide or nitride.", "definitions": "Strain and stress are positive in tension. The conventional cell's a lies along x and its b in the plane of x and y, and tensors are listed as xx, yy, zz, yz, xz and xy. The elastic dipole is minus the formation energy's slope in the strain, with the atoms' chemical potentials fixed. The relaxation volume is that energy's slope in the pressure, where 1 Å³ is 6.24 meV/GPa. It's the crystal's change of volume at a fixed number of sites. An atom's listed neighbours are only its nearest, and may leave out bonds that are over about a tenth longer. A charged defect's values depend on where its electrons go, and have the Fermi level tied to the valence band's top unless they name the conduction band. Where a strain splits either edge, dipoles and slopes take its mean, while the series takes the highest valence state and the lowest conduction one. Under biaxial strain the crystal is a film on the named plane with a free face, and under uniaxial stress a bar along the named direction with free sides, both by linear elasticity. The values hold only for the printed form and its copies under the host's symmetry. Any form on an unlike site or along an unlike bond wasn't strained, though it can lie close in energy and have slopes of the other sign.", "notes": ["By the search it can also take the charge -7, -6, -5, -4, +1 and +2, at which it wasn't strained.", "All the methods share a supercell and k-point that needn't have the host's symmetry. Where an unpaired electron has nearly equal orbitals to choose from, that can pick one or turn the dipole."], "host_crystal": {"space_group": "Pca2_1", "a_b_c_Å": {"HSE06": [5.245, 5.034, 5.061], "DD-r²SCAN": [5.226, 5.017, 5.043], "r²SCAN": [5.246, 5.03, 5.059]}, "volume_per_atom_Å3": {"HSE06": 11.14, "DD-r²SCAN": 11.02, "r²SCAN": 11.12}, "bulk_modulus_GPa": {"HSE06": 222, "DD-r²SCAN": 235, "r²SCAN": 223}, "elastic_constants_in_HSE06_GPa": {"C11": 384, "C12": 146, "C13": 108, "C22": 425, "C23": 134, "C33": 416, "C44": 100, "C55": 93, "C66": 137}, "band_gap_eV": {"HSE06": 6.09, "DD-r²SCAN": 6.9, "r²SCAN": 4.94}, "gap_under_pressure_meV_per_GPa": {"HSE06": 8.8, "DD-r²SCAN": 11.3, "r²SCAN": 11.1}, "dipole_to_add_per_unit_charge_for_the_conduction_band_in_HSE06_eV": [-0.1, 2.9, 3.4, 0.0, 0.0, 0.0]}, "states": [{"charge": -1, "net_spin_μB": 0, "structure_in_HSE06": {"point_group_within_0.1_Å": "1", "in_words": "One Ta has 5 O at 1.89 to 2.08 Å and 2 O at 2.24 to 2.30 Å, and lies on a site of Hf, which in the perfect crystal has 7 neighbours at a mean 2.15 Å. One Sr has 7 O at 2.27 to 2.46 Å, and lies on a site of Hf, which in the perfect crystal has 7 neighbours at a mean 2.15 Å. The host's other largest moves are O by 0.35 Å and O by 0.33 Å.", "nearest_atoms_Å": ["Sr 0.15 -1.32 1.30", "Ta -0.15 1.31 -1.30", "O -0.72 0.54 0.32", "O 0.72 -0.27 -1.97", "O -1.11 2.62 -2.52", "O 1.19 2.29 -0.08", "O -1.84 0.33 -1.99", "O 1.45 2.26 -2.55", "O -1.37 2.80 -0.04", "O -1.30 -2.51 2.64", "O 2.12 -0.30 0.42", "O 0.83 -0.36 3.41", "O -1.48 -2.52 -0.08", "O 1.53 -2.84 2.64", "O 1.42 -2.89 -0.09"]}, "Bader_charges_and_volumes_in_HSE06": "Ta +3.09 e and 8.9 Å³; Sr +1.60 e and 13.9 Å³; the perfect host's Hf +2.78 e and 9.7 Å³; the perfect host's O -1.39 e and 11.9 Å³", "elastic_dipole_eV": {"HSE06": [12.3, 17.3, 16.6, -3.8, 1.7, -1.6], "DD-r²SCAN": [12.9, 17.9, 17.0, -3.8, 1.8, -1.6], "r²SCAN": [12.6, 17.6, 16.8, -3.6, 1.6, -1.6]}, "relaxation_volume_Å3": {"HSE06": 11.0, "DD-r²SCAN": 10.8, "r²SCAN": 11.2}, "relaxation_volume_with_the_Fermi_level_at_the_conduction_band_Å3": {"HSE06": 9.6, "DD-r²SCAN": 9.0, "r²SCAN": 9.4}, "slopes_of_the_formation_energy": {"meV_per_%_of_biaxial_strain": {"(0 0 1)": {"HSE06": -199, "DD-r²SCAN": -206, "r²SCAN": -201}}, "meV_per_%_of_strain_under_uniaxial_stress": {"[1 0 0]": {"HSE06": -45, "DD-r²SCAN": -44, "r²SCAN": -44}}}}, {"charge": -2, "net_spin_μB": 1, "structure_in_HSE06": {"point_group_within_0.04_Å": "1", "in_words": "One Sr has 7 O at 2.27 to 2.45 Å, and lies on a site of Hf, which in the perfect crystal has 7 neighbours at a mean 2.15 Å. One Ta has 7 O at 1.90 to 2.30 Å, and lies on a site of Hf, which in the perfect crystal has 7 neighbours at a mean 2.15 Å. The host's other largest moves are O by 0.34 Å and O by 0.32 Å. The largest moments, in μB, are 0.72 on Ta.", "nearest_atoms_Å": ["Sr -0.16 -1.32 1.28", "Ta 0.16 1.32 -1.28", "O 0.70 0.56 0.38", "O -0.76 -0.35 -2.03", "O 1.14 2.64 -2.57", "O 1.83 0.26 -2.08", "O -1.28 2.31 -0.04", "O -1.47 2.30 -2.57", "O 1.34 2.84 -0.02", "O 1.30 -2.51 2.62", "O -2.14 -0.31 0.42", "O -0.83 -0.37 3.40", "O 1.47 -2.52 -0.10", "O -1.54 -2.85 2.62", "O -1.44 -2.90 -0.10"]}, "Bader_charges_and_volumes_in_HSE06": "Sr +1.59 e and 13.8 Å³; Ta +2.65 e and 10.5 Å³", "elastic_dipole_eV": {"HSE06": [12.2, 23.3, 21.4, -2.3, -2.0, 0.3], "DD-r²SCAN": [13.6, 24.7, 22.5, -2.3, -2.1, 0.3], "r²SCAN": [12.8, 23.5, 21.8, -2.2, -2.0, 0.2]}, "relaxation_volume_Å3": {"HSE06": 13.4, "DD-r²SCAN": 13.7, "r²SCAN": 13.7}, "relaxation_volume_with_the_Fermi_level_at_the_conduction_band_Å3": {"HSE06": 10.6, "DD-r²SCAN": 10.0, "r²SCAN": 10.2}, "slopes_of_the_formation_energy": {"meV_per_%_of_biaxial_strain": {"(0 0 1)": {"HSE06": -230, "DD-r²SCAN": -248, "r²SCAN": -233}}, "meV_per_%_of_strain_under_uniaxial_stress": {"[1 0 0]": {"HSE06": -18, "DD-r²SCAN": -21, "r²SCAN": -19}}}}], "levels": [{"transition": "(-1/-2)", "above_the_valence_band_eV": {"HSE06": 4.98, "DD-r²SCAN": 5.36, "r²SCAN": 4.25}, "growth_of_its_distance_from_the_valence_band_meV_per_GPa": {"HSE06": 15, "DD-r²SCAN": 18, "r²SCAN": 16}, "growth_of_its_distance_from_the_conduction_band_meV_per_GPa": {"HSE06": -6, "DD-r²SCAN": -7, "r²SCAN": -5}}], "agreement_of_the_methods": "Each of the defect's volumes and slopes has 3 methods. Of the 10 that aren't close to zero, they agree on every sign, and their range is a median 6% of the largest size. They agree on the order of the charges' volumes.", "series_in_HSE06": {"hydrostatic_pressure": {"volume_change_%": [-1.5, 0.0, 1.5], "pressure_GPa": [3.48, 0.0, -3.15], "band_gap_eV": [6.121, 6.085, 6.062], "charge_-1": {"change_in_formation_energy_meV": [227, 0, -227], "mean_distance_from_Ta_to_its_5_nearest_O_Å": [1.992, 1.993, 1.993], "mean_distance_from_Sr_to_its_7_nearest_O_Å": [2.376, 2.391, 2.407]}, "charge_-2": {"change_in_formation_energy_meV": [284, 0, -269], "mean_distance_from_Sr_to_its_7_nearest_O_Å": [2.374, 2.388, 2.403], "mean_distance_from_Ta_to_its_3_nearest_O_Å": [2.011, 2.012, 2.012]}, "(-1/-2)_above_the_valence_band_eV": [5.032, 4.976, 4.934]}, "biaxial_strain_on_(0 0 1)": {"strain_%": [-2.0, -1.0, 0.0, 1.0, 2.0], "stress_GPa": [-10.51, -5.04, 0.0, 4.52, 8.34], "volume_change_per_unit_strain": 1.42, "band_gap_eV": [6.093, 6.098, 6.085, 6.081, 6.102], "rise_of_the_valence_top_beyond_its_mean_slope_meV": [17, -2, 0, -3, -18], "charge_-1": {"change_in_formation_energy_meV": [342, 191, 0, -205, -418], "mean_distance_from_Ta_to_its_5_nearest_O_Å": [1.988, 1.992, 1.993, 1.992, 1.988], "mean_distance_from_Sr_to_its_7_nearest_O_Å": [2.366, 2.378, 2.391, 2.406, 2.421]}, "charge_-2": {"change_in_formation_energy_meV": [392, 226, 0, -228, -439], "mean_distance_from_Sr_to_its_7_nearest_O_Å": [2.364, 2.375, 2.388, 2.402, 2.417], "mean_distance_from_Ta_to_its_3_nearest_O_Å": [2.008, 2.011, 2.012, 2.01, 2.006]}, "(-1/-2)_above_the_valence_band_eV": [5.026, 5.011, 4.976, 4.953, 4.955]}, "uniaxial_stress_along_[1 0 0]": {"strain_%": [-1.0, 0.0, 1.0], "stress_GPa": [-3.36, 0.0, 3.11], "volume_change_per_unit_strain": 0.54, "band_gap_eV": [6.071, 6.085, 6.102], "charge_-1": {"change_in_formation_energy_meV": [42, 0, -47], "mean_distance_from_Ta_to_its_5_nearest_O_Å": [1.994, 1.993, 1.991], "mean_distance_from_Sr_to_its_7_nearest_O_Å": [2.387, 2.391, 2.396]}, "charge_-2": {"change_in_formation_energy_meV": [16, 0, -18], "mean_distance_from_Sr_to_its_7_nearest_O_Å": [2.384, 2.388, 2.393], "mean_distance_from_Ta_to_its_3_nearest_O_Å": [2.014, 2.012, 2.009]}, "(-1/-2)_above_the_valence_band_eV": [4.95, 4.976, 5.005]}}, "run_times": ["HSE06 relaxation and search for lower states of the perfect supercell, in the DFT code (144 atoms): 43 s on one H200.", "HSE06 relaxation and search for lower states, in the DFT code, 2 runs (144 atoms): 45 to 50 s each on one H100.", "HSE06 relaxations and searches for lower states under strain of the perfect supercell, in the DFT code, 3 runs (144 atoms): 71 to 142 s each on one H200.", "HSE06 relaxations and searches for lower states under strain, in the DFT code, 2 runs (144 atoms): 282 to 381 s each on one H100.", "DD-r²SCAN relaxation and search for lower states of the perfect supercell, in the DFT code (144 atoms): 57 s on one H100.", "DD-r²SCAN relaxation and search for lower states, in the DFT code, 2 runs (144 atoms): 55 to 69 s each on one H100.", "r²SCAN relaxation and search for lower states of the perfect supercell, in the DFT code (144 atoms): 171 s on 16 vCPUs (AMD EPYC).", "r²SCAN relaxation and search for lower states, in the DFT code, 2 runs (144 atoms): 232 to 323 s each on 16 vCPUs (Intel Xeon 6975P-C)."]}